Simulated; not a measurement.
{"what": "One Cl atom of 5 eV hits bare TiN(100), along the normal, as an ion from a plasma would", "aimed_at": "a point 0.1 Å from the highest Ti atom", "series": "Other records change one of the energy, the projectile, the angle, the aim and the surface.", "method": "Born–Oppenheimer dynamics on r²SCAN forces from plane-wave PAW DFT in VASP, at a cutoff of 400 eV, with the PAW files Ti_sv_GW, N_GW_new and Cl_h, the Γ point, Gaussian smearing of 0.2 eV and no dipole correction. Our script moved the atoms by velocity Verlet, with a varying time step. The slab was relaxed in r²SCAN, to forces of 0.03 eV/Å, and starts at rest, with no thermal or zero-point motion. The Cl arrives as a neutral atom with 5 eV far from the surface, and stands for an ion that has been neutralised on its way in. It starts 1.0 Å beyond a bond's length, without spin, which the metal would soon quench, and at the speed that gives the total energy of the spin-polarised atom far away. The atoms at the slab's back are on weak springs, with friction and a mass of at least 16 daltons, so that they take up the shock as a deep solid would. Atoms over 5.3 Å to the side of the first contact have a weaker friction, which takes up what would have spread sideways, unless the projectile has touched them or they're off their sites. Spin-polarised states are tried as atoms come loose, but only for H and for those with two or more unpaired electrons when free, and not always for fast ones, which can be taken out from 1 Å beyond a bond's length. If a trial's state is lower, and the atom or group that gains the moment is loose, that gets the difference back as motion, having been pulled back by too high a state. Otherwise the difference is lost. Whatever comes clear of the slab is taken out of the cell, and its energy is corrected for the rest of its way by calculating it and the slab apart. The run ends 60 fs after the last atom had 1 eV or was on its way out, or at a limit of time or steps. It goes on for up to 510 fs after the hardest collision while a halogen, or a projectile heavier than He, is driven in and most of the energy is potential, since it may then rebound. If a bond has changed, an atom other than H is over 2 Å from its place, or the slab has gained or lost an atom, it's then relaxed with its back held, which is a sudden quench.", "surface": "The slab was cut from the bulk crystal, with 4 atomic layers. The lowest 2 are held at the bulk's places. For this impact it was repeated sideways, to 2.5 times the area and thickened by 2.1 Å of its crystal. The cell is Ti₁₀₀N₁₀₀, over 178 Å², and 8.5 Å thick. Here only 40 atoms count as its back, and the rest are free.", "known_errors": "This is one trajectory, and no yield or mean. The first collision changes smoothly with the aim and the energy, but what leaves and what damage stays can change wholly with a shift of a few tenths of an Å, as a real surface's vibrations would bring. The surface is undamaged, where one under a plasma is soon disordered. The electrons stay in their ground state, so an ion's neutralisation energy and any heating of the electrons are left out. The usual cells' sizes and frictions were tested with the learned potential NEP89 and a ZBL repulsion, on 780 impacts of Ar at 25 to 75 eV on 13 surfaces, against cells of about 800 to 1,500 atoms, which for the amorphous ones were wider but no deeper. The projectile's fate was the same in 97%, and the energy that it kept differed by a mean 0.4% of the impact's. Where either cell lost an atom off its top, both lost as many in about 70%. The counts of broken bonds differed by 28% of their mean. This sort of impact hasn't been checked against measurements.", "doubts": ["Some of these results are doubtful; see the notes after them."], "depths": "Depths count down from the host's top, which is the highest atom of its own elements in the slab at rest, outside any loose molecule, and are negative above that. Bonds are judged by distance.", "first_atoms_near_the_line_of_flight_in_r²SCAN": [{"atom": "Ti", "depth_Å": 0.18, "off_the_line_by_Å": 0.1, "bonded_to": "5 N", "its_shortest_bond_Å": 1.99, "Bader_charge_e": 1.83}, {"atom": "N", "depth_Å": 2.16, "off_the_line_by_Å": 0.1, "bonded_to": "6 Ti", "its_shortest_bond_Å": 1.99, "Bader_charge_e": -1.83}, {"atom": "Ti", "depth_Å": 4.26, "off_the_line_by_Å": 0.1, "bonded_to": "6 N", "its_shortest_bond_Å": 2.1, "Bader_charge_e": 1.81}, {"atom": "N", "depth_Å": 6.42, "off_the_line_by_Å": 0.1, "bonded_to": "6 Ti", "its_shortest_bond_Å": 2.03, "Bader_charge_e": -1.8}], "outcome_in_r²SCAN": "The Cl stays, and once relaxed lies 2.4 Å above the host's top, bonded to 1 Ti (2.38 Å). Nothing leaves within 379 fs. Once relaxed, the slab's remaining atoms are within 0.3 Å of their places, and no bond between them is broken or new.", "the_trajectory_in_r²SCAN": {"fs": 379, "steps": 153, "the_projectile's_greatest_depth_Å": -1.52, "its_closest_approaches_Å": {"N": 2.66, "Ti": 1.65}, "greatest_kinetic_energy_of_one_of_the_slab's_atoms_eV": {"Ti": {"in_the_trajectory": 4.6, "from_a_head-on_collision_of_two_free_atoms": 4.89}, "N": {"in_the_trajectory": 1.14, "from_a_head-on_collision_of_two_free_atoms": 4.06}}, "where_the_energy_is_at_the_end_eV": {"the_motion_of_all_that_left": 0.0, "the_motion_of_all_that_stayed": 2.75, "potential_energy": -1.4, "taken_up_by_friction": 3.62, "lost_by_the_total's_error": 0.03}, "some_steps": {"columns": ["fs", "the projectile's depth, Å", "its kinetic energy, eV", "its nearest atom, Å", "the slab's kinetic energy, eV", "the potential energy, eV"], "rows": [[1.3, -3.37, 7.8, "Ti 3.54", 0.0, -2.8], [10.8, -2.73, 8.41, "Ti 2.89", 0.11, -3.52], [20.0, -2.1, 8.38, "Ti 2.20", 0.25, -3.64], [31.2, -1.54, 0.55, "Ti 1.65", 1.31, 3.21], [39.2, -1.61, 1.27, "Ti 2.02", 4.82, -1.14], [57.0, -2.21, 2.24, "Ti 3.07", 1.14, 1.64], [76.1, -2.85, 1.95, "Ti 3.44", 3.77, -0.72], [97.8, -3.49, 1.29, "Ti 3.40", 3.45, 0.18], [170.7, -4.25, 0.11, "Ti 3.10", 2.37, 1.82], [223.6, -3.06, 2.28, "Ti 2.32", 2.26, -0.73], [292.1, -2.3, 0.05, "Ti 2.82", 3.39, -0.72], [367.6, -2.76, 0.61, "Ti 2.58", 2.38, -1.49]]}}, "the_hardest_collision": {"about": "The step with the greatest force on the projectile, before anything had left. Its potential energy counts from the slab at rest and the projectile far away, and is a single point in each method on r²SCAN's structures. ", "fs": 31.2, "depth_Å": -1.54, "nearest_atom": "Ti", "distance_Å": 1.65, "r²SCAN_force_eV_per_Å": 30.2, "the_projectile's_kinetic_energy_eV": 0.55, "potential_energy_eV": {"r²SCAN": 3.19, "r²SCAN+rVV10": 3.01, "PBEsol": 2.79, "RPBE": 3.94}, "the_methods'_spread": "1.15 eV, which is 23% of the impact's energy"}, "afterwards": {"about": "The slab was relaxed in r²SCAN to forces of 0.07 eV/Å, which can leave a few tenths of an eV of strain. The lasting energy is that of this slab over the untouched slab's and the free projectile's. The other methods' are single points on r²SCAN's structures. One k-point couples the damage to its periodic images, so each method's value includes +0.01 eV, by which a shifted 2×2 mesh changes r²SCAN's on the same structures.", "lasting_energy_eV (negative is downhill)": {"r²SCAN": -4.04, "r²SCAN+rVV10": -4.15, "PBEsol": -3.95, "RPBE": -3.57}, "methods_on_its_sign": "they agree", "the_projectile's_place": "-0.08 -0.04 2.44"}, "starting_structure": {"about": "36 atoms at and beneath the first contact, relaxed in r²SCAN. All places are in Cartesian Å, with x and y from the aim, and z from the host's top. The line of flight crosses x = y = 0 at z = -0.18.", "cell": [[12.673, 4.224, 0.0], [-4.224, 12.673, 0.0], [0.0, 0.0, 22.5]], "atoms": ["N 2.02 -0.03 0.00", "N -0.09 2.08 0.00", "N -0.09 -2.15 0.00", "N -2.21 -0.03 0.00", "N 4.13 2.08 0.00", "N 2.02 4.19 0.00", "N 4.13 -2.15 0.00", "N 2.02 -4.26 0.00", "N -2.21 4.19 0.00", "N -4.32 2.08 0.00", "N -2.21 -4.26 0.00", "Ti -0.09 -0.03 -0.18", "Ti 2.02 2.08 -0.18", "Ti 2.02 -2.15 -0.18", "Ti -2.21 2.08 -0.18", "Ti -2.21 -2.15 -0.18", "Ti 4.13 -0.03 -0.18", "Ti -0.09 4.19 -0.18", "Ti -0.09 -4.26 -0.18", "Ti -4.32 -0.03 -0.18", "N -0.09 -0.03 -2.16", "N 2.02 2.08 -2.16", "N 2.02 -2.15 -2.16", "N -2.21 2.08 -2.16", "N -2.21 -2.15 -2.16", "N 4.13 -0.03 -2.16", "N -0.09 4.19 -2.16", "N -0.09 -4.26 -2.16", "Ti 2.02 -0.03 -2.18", "Ti -0.09 2.08 -2.18", "Ti -0.09 -2.15 -2.18", "Ti -2.21 -0.03 -2.18", "Ti -0.09 -0.03 -4.26", "N 2.02 -0.03 -4.28", "N -0.09 2.08 -4.28", "N -0.09 -2.15 -4.28"]}, "notes_on_the_results": {"doubts": ["The total energy rose by up to 0.12 eV (2% of the impact's energy). By the end it was only 0.03 eV off."]}, "run_times": ["r²SCAN relaxation in VASP, 2 runs (200 atoms): 3,911 to 8,617 s each on 32 vCPUs (AMD EPYC).", "single points of a free atom or molecule in VASP, in several spin states (r²SCAN) (1 atoms): 28 s on 16 vCPUs (AMD EPYC).", "a leg of a r²SCAN trajectory in VASP, 5 runs (201 atoms): 11,918 to 12,432 s each on 32 vCPUs (AMD EPYC, Intel Xeon).", "r²SCAN relaxation in VASP, after an impact (201 atoms): 4,606 s on 32 vCPUs (AMD EPYC).", "single points in VASP (r²SCAN, r²SCAN+rVV10, PBEsol, RPBE), 3 runs (200 to 201 atoms): 2,329 to 3,227 s each on 32 vCPUs (AMD EPYC).", "single points of a free atom or molecule in VASP, in several spin states (r²SCAN, r²SCAN+rVV10, PBEsol, RPBE) (1 atoms): 68 s on 16 vCPUs (AMD EPYC).", "single point in VASP (r²SCAN), 2 runs (200 to 201 atoms): 3,342 to 5,166 s each on 32 vCPUs (AMD EPYC, Intel Xeon).", "r²SCAN single point in VASP, with Bader's charges by critic2 (200 atoms): 1,158 s on 32 vCPUs (AMD EPYC)."]}